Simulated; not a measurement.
{"formula": "Fr2CoSe2", "space_group": "Ibam", "property": "Bader charges", "method": {"name": "r²SCAN+rVV10, with Bader's analysis of the density", "program": "our DFT code", "known_error": "In our tests on over 100 crystals, our DFT code's and VASP's mean charges of an element differed by 0.01 e in the median, and by about 0.3 e at most, in perchlorates, where our DFT code's match a calculation with all the electrons."}, "notes": ["A Bader charge is not an oxidation state: in a salt it's usually smaller, and in an alloy it also counts how the atoms share the space.", "Our own script averages the atoms' charges, and gives any maximum of the density on a bond between two like atoms of a non-metal or metalloid to those atoms.", "The values leave out spin–orbit coupling.", "The remaining notes are on the crystal's structure and ground state.", "Nearly all the compounds of Fr from which the hull is built are copies of like elements' compounds, so a missing competing phase is likelier than usual.", "Without a U, the gap in r²SCAN+rVV10 of a compound with moments on an open d shell can be several times too narrow.", "r²SCAN+rVV10 can choose the wrong magnetic order, or give one to a crystal that really has none."], "structure": {"cell": {"a": 7.489, "b": 14.501, "c": 6.584}, "sites": [["Fr", "8j", 0.1658, 0.3497, 0], ["Co", "4a", 0, 0, 0.25], ["Se", "8j", 0.1673, 0.0911, 0]], "relaxed_in": "r²SCAN+rVV10", "starting_structure": "a guess, made by putting other elements into another crystal's structure, with its cell estimated from like compounds, by learned potentials and a fit to DFT's volumes"}, "values": {"mean_charges_e": {"Fr": 0.77, "Co": 0.73, "Se": -1.13}, "mean_basin_volumes_Å3": {"Fr": 43.7, "Co": 13.8, "Se": 38.6}}, "ground_state": {"method": "r²SCAN+rVV10", "program": "our DFT code", "energy_above_hull_meV_per_atom": 0, "magnetic_order": "antiferromagnetic"}, "run_times": {"this_property": ["Our DFT code, r²SCAN+rVV10 single point with Bader charges (20 atoms, 60 k-points, spin-polarised): 2.0 min on 16 vCPUs (Intel Xeon)."]}}